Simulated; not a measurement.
{"series": "Adsorption of CO2 on α-Al₂O₃(0001)", "what_changes": "how the surface is ended", "about": "These values are gathered from the members' own records, and the series may have further members that aren't given here. A pair of members is compared in the methods that have both. The methods disagree on it if two put it in opposite orders, each by more than any stated margin, and it's otherwise too close to tell if one is within that margin. Signs are counted likewise. A percentage is null where the mean size is within the margin. Agreement between methods doesn't show that they're right.", "quantities": [{"quantity": "adsorption energy, in eV", "methods_and_checks": ["Plane-wave PAW DFT, with one adsorbate in a periodic slab's cell. A learned potential proposed the poses, r²SCAN+rVV10 relaxed the best, and the other functionals took its lowest structure, which they relaxed again on metals and left as it was elsewhere, so another form may be lower in them. Each value is for the lowest structure found in which the adsorbate stays whole, counted from the clean slab and the free adsorbate, and is negative for binding. A member that reacted in every start, or in effect in its lowest structure, is missing. Reactions weren't searched for and no barrier was calculated, so a member with no remark on a lower product may be only metastable too. Members can also differ in their cell, as each one's coverage shows, and unlike surfaces in their slab's thickness and in how fully they're ended."], "members": [{"member": "bare α-Al₂O₃(0001)", "note": "0.7 per nm²; C bonded to the surface's O at 1.39 Å", "r²SCAN+rVV10": -1.56, "rev-vdW-DF2": -1.38, "RPBE-D3": -1.06, "HSE06-D3": -1.47, "ωB97M-V": -1.54}, {"member": "fluorinated α-Al₂O₃(0001), with 15.3 bridging F per nm²", "note": "0.7 per nm²; no bond to the surface; its class is unchecked against measurements", "r²SCAN+rVV10": -0.18, "rev-vdW-DF2": -0.14, "RPBE-D3": -0.16, "HSE06-D3": -0.18, "ωB97M-V": -0.18}, {"member": "hydroxylated α-Al₂O₃(0001), with 15.3 bridging OH per nm²", "note": "0.7 per nm²; hydrogen-bonded; its class is unchecked against measurements", "r²SCAN+rVV10": -0.41, "rev-vdW-DF2": -0.34, "RPBE-D3": -0.38, "HSE06-D3": -0.39, "ωB97M-V": -0.42}], "agreement": {"margin": 0.05, "all methods": {"on_each_member's_sign": {"agree": 3, "disagree": 0}, "on_each_pair's_order": {"agree": 3, "disagree": 0}}, "rev-vdW-DF2 against r²SCAN+rVV10": {"on_each_member's_sign": {"agree": 3, "disagree": 0}, "on_each_pair's_order": {"agree": 3, "disagree": 0}, "mean_difference": 0.0967, "mean_absolute_difference_as_percent_of_the_mean_size": 13.5, "mean_absolute_difference_in_changes_between_members_as_percent_of_their_mean_size": 10.1}, "RPBE-D3 against r²SCAN+rVV10": {"on_each_member's_sign": {"agree": 3, "disagree": 0}, "on_each_pair's_order": {"agree": 3, "disagree": 0}, "mean_difference": 0.183, "mean_absolute_difference_as_percent_of_the_mean_size": 25.6, "mean_absolute_difference_in_changes_between_members_as_percent_of_their_mean_size": 34.8}, "HSE06-D3 against r²SCAN+rVV10": {"on_each_member's_sign": {"agree": 3, "disagree": 0}, "on_each_pair's_order": {"agree": 3, "disagree": 0}, "mean_difference": 0.0367, "mean_absolute_difference_as_percent_of_the_mean_size": 5.1, "mean_absolute_difference_in_changes_between_members_as_percent_of_their_mean_size": 6.5}, "ωB97M-V against r²SCAN+rVV10": {"on_each_member's_sign": {"agree": 3, "disagree": 0}, "on_each_pair's_order": {"agree": 3, "disagree": 0}, "mean_difference": 0.00333, "mean_absolute_difference_as_percent_of_the_mean_size": 1.4, "mean_absolute_difference_in_changes_between_members_as_percent_of_their_mean_size": 2.2}}}]}